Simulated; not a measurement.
{"property": "ideal tensile strength", "host": "Sb2Te3", "host_structure": "tetradymite", "load": "tension along [1 0 -1 0]", "series": ["Ideal strengths of tetradymite Sb2Te3", "The ideal strength of tetradymite crystals in tension along [1 0 -1 0]"], "definition": "The crystal is stretched along [1 0 -1 0], which is z, with its atoms and the other five stresses relaxed. The x axis is along [-1 2 -1 0]. The ideal strength is the first peak of the true stress against the engineering strain, along a path that keeps the cell's periodicity and the symmetry that the load leaves. It is an upper bound for a crystal with no defects, and real ones usually fail far below it.", "method": "r²SCAN+rVV10, rev-vdW-DF2 and optB88-vdW each relaxed the crystal and followed its own path, in VASP 6.6.1 (a patched build), in a cell of 5 atoms with 864 k-points and Gaussian smearing of 0.1 eV. All values are from plane waves to 600 eV and the PAW datasets Sb_d_GW and Te (but Te_sv_GW in rev-vdW-DF2, Te_sv_GW in optB88-vdW and Te_GW in HSE06). Stresses were corrected for the basis's Pulay stress. An optimiser of ours relaxed whatever the load's symmetry leaves free, until what was left should change the stress by about 1% or 0.02 GPa, though a point, even the peak, can be some 6% high where the crystal is about to give way. The highest point was then nudged, within that symmetry, and relaxed again more tightly. A fall of under 2% or 0.03 GPa isn't counted as a peak. The peak is the highest calculated point, so its strain can be off by half a step, and its stress can be about 2% low. HSE06 is a single point at r²SCAN+rVV10's peak, on 25 k-points. Its stress is the slope of its energy along that path, with r²SCAN+rVV10's change to the finer mesh added, so it only estimates its own peak. It has no dispersion. The runs had no spin, and at the highest stress a start from parallel moments found no lower state. r²SCAN+rVV10's path was tested near its highest stress, and further back if it was unstable there. The test took the phonons by finite displacements (Phonopy), at the 4 wavevectors of a supercell of 20 atoms with 30 k-points, and long waves in every direction from the elastic constants under that stress. It misses instabilities at other wavevectors, and any that has healed by that strain. Wavevectors are in the conventional cell's reciprocal vectors. A long wave's stiffness isn't given where a phonon at Γ is imaginary. Gaps are those on the k-mesh. There is no spin–orbit coupling, zero-point motion or temperature.", "known_errors": "On the cases calculated so far, the main method missed its check against published measurements, most of them taken from abstracts or at second hand: the limit in tension should be at least the strength of the best whiskers, nanowires and sheets, and was 2.4 times that at the median of 31 axes. But it was over 10% below in 5, mostly fcc metals along [1 1 0], whose measurements are themselves doubtful. Over all, the order was right in 84% of the pairs whose measurements differ by over 30%. In a sample of cases, a finer k-mesh with less smearing moved most peaks by under 1%, but several metals' by up to 7%. Where a curve pauses, the mesh can also decide whether that pause counts as the first peak, and so change the value severalfold. Single points in a second code, our DFT code, on the same structures gave most peak stresses within 2%, and all over 1 GPa within 6%. Where PBEsol's peak was estimated in the same way as HSE06's, as a test, it missed that functional's own by 1% at the median, but by over 10% in a few cases. ", "doubts": ["Some of these results are doubtful; see the notes after them."], "peak_stress_GPa": {"r2SCAN+rVV10": 6.39, "rev-vdW-DF2": 5.73, "optB88-vdW": 5.63, "HSE06": 6.36}, "agreement": "The methods span 0.76 GPa, or 13% of their mean size.", "strain_at_the_peak_percent": {"r2SCAN+rVV10": 23.5, "rev-vdW-DF2": 25.0, "optB88-vdW": 25.0}, "how_the_path_ends": {"r2SCAN+rVV10, rev-vdW-DF2 and optB88-vdW": "The stress passes through a smooth peak."}, "earlier_instability": "In r²SCAN+rVV10 the path becomes unstable at about 5.5% strain and 2.86 GPa, which is 45% of its highest stress, by a soft phonon at q = (0.5, 0, -1). Beyond that the crystal would leave this path. It may fail there, or turn into a less symmetric form that carries more, which wasn't followed.", "peak_stress_over_modulus_under_this_load_r2SCAN+rVV10": 0.112, "unstrained_crystal": {"space_group": "R-3m (166)", "conventional_cell_to_which_the_indices_refer": {"r2SCAN+rVV10": {"a_ang": 4.292, "c_ang": 31.008, "gamma": 120.0}, "rev-vdW-DF2": {"a_ang": 4.323, "c_ang": 30.561, "gamma": 120.0}, "optB88-vdW": {"a_ang": 4.349, "c_ang": 30.834, "gamma": 120.0}}, "modulus_under_this_load_from_the_elastic_constants_r2SCAN+rVV10_GPa": 57, "the_same_from_a_parabola_through_the_path's_first_three_points_r2SCAN+rVV10_GPa": 59, "structure_r2SCAN+rVV10": {"cell_ang": [[0.0, 10.336, 2.478], [2.146, 10.336, -1.239], [-2.146, 10.336, -1.239]], "atoms_ang": ["Sb 0.000 12.316 0.000", "Sb 0.000 18.692 0.000", "Te 0.000 0.000 0.000", "Te 0.000 6.656 0.000", "Te 0.000 24.352 0.000"]}}, "path_r2SCAN+rVV10": {"columns": ["strain_percent", "stress_GPa", "energy_meV_per_atom", "volume_change_percent", "strain_along_x_percent", "strain_along_y_percent", "the_Sb–Te_bond_that_stretches_most_ang", "space_between_layers_ang", "gap_eV"], "rows": ["0.0 | 0.0 | 0.0 | 0.0 | 0.0 | 0.0 | 3.005 | 2.976 | 0.28", "1.0 | 0.58 | 0.6 | 0.4 | -0.2 | -0.4 | 3.015 | 2.965 | 0.23", "2.5 | 1.39 | 3.6 | 0.9 | -0.5 | -1.1 | 3.032 | 2.935 | 0.12", "5.0 | 2.65 | 13.7 | 1.5 | -1.0 | -2.4 | 3.061 | 2.869 | 0.01", "7.5 | 3.71 | 29.5 | 1.8 | -1.4 | -3.9 | 3.095 | 2.789 | 0.0", "10.0 | 4.43 | 49.3 | 1.9 | -1.9 | -5.6 | 3.138 | 2.7 | 0.0", "11.2 | 4.5 | 59.9 | 1.6 | -2.4 | -6.4 | 3.17 | 2.662 | 0.0", "12.5 | 4.6 | 70.5 | 1.4 | -2.7 | -7.3 | 3.198 | 2.618 | 0.0", "15.0 | 5.03 | 92.4 | 1.3 | -3.2 | -9.0 | 3.252 | 2.544 | 0.0", "17.5 | 5.53 | 116.0 | 1.2 | -3.5 | -10.7 | 3.304 | 2.473 | 0.0", "20.0 | 5.98 | 141.3 | 1.2 | -3.8 | -12.3 | 3.365 | 2.408 | 0.0", "22.5 | 6.34 | 167.9 | 1.3 | -3.9 | -14.0 | 3.433 | 2.338 | 0.0", "23.5 | 6.39 | 179.2 | 1.7 | -4.0 | -14.3 | 3.485 | 2.332 | 0.0", "25.0 | 6.31 | 194.8 | 2.2 | -4.1 | -14.8 | 3.557 | 2.318 | 0.0", "27.5 | 6.0 | 220.5 | 3.4 | -4.2 | -15.4 | 3.7 | 2.305 | 0.0"]}, "tests_of_stability_r2SCAN+rVV10": {"columns": ["strain_percent", "lowest_phonon", "stiffness_of_the_softest_long_wave_GPa"], "rows": ["5.0 | 0.59 THz at q = (0.5, 0, -1) | 10.7", "7.5 | 1.20i THz at q = (0.5, 0, -1) | 8.5", "10.0 | 1.70i THz at q = (0.5, 0, -1) | –", "12.5 | 2.24i THz at q = (0.5, 0, -1) | –", "22.5 | 2.41i THz at q = (0.5, 0, -1) | –"]}, "path_rev-vdW-DF2_strain_percent_and_stress_GPa": "0.0 0.0; 1.0 0.51; 2.5 1.23; 5.0 2.35; 7.5 3.28; 10.0 3.93; 12.5 4.19; 15.0 4.6; 17.5 4.99; 20.0 5.38; 22.5 5.66; 25.0 5.73; 27.5 5.61", "path_optB88-vdW_strain_percent_and_stress_GPa": "0.0 0.0; 1.0 0.5; 2.5 1.21; 5.0 2.31; 7.5 3.25; 10.0 3.94; 12.5 4.28; 15.0 4.64; 17.5 5.06; 20.0 5.42; 22.5 5.63; 25.0 5.63; 26.2 5.58; 27.5 5.37", "at_the_highest_stress_r2SCAN+rVV10": {"space_group": "C2/m (12)", "stresses_xx_yy_zz_yz_xz_xy_GPa_tension_positive": [0.0, 0.0, 6.39, -0.01, 0.0, 0.0], "bonds_in_the_cell_with_their_lengths_unstrained_and_here_ang": ["2 Sb–Te: 3.00 to 3.48", "4 Sb–Te: 3.17 to 3.30", "2 Sb–Te: 3.17 to 3.21", "4 Sb–Te: 3.00 to 2.94"], "structure": {"cell_ang": [[0.0, 8.861, 3.708], [2.06, 8.861, -0.884], [-2.06, 8.861, -0.884]], "atoms_ang": ["Sb 0.000 10.606 1.015", "Sb 0.000 15.975 0.926", "Te 0.000 0.000 0.000", "Te 0.000 5.596 0.354", "Te 0.000 20.986 1.587"]}}, "gaps_there_on_HSE06's_mesh_eV": {"HSE06": 0.0, "r2SCAN+rVV10": 0.0}, "notes_on_the_results": {"doubts": ["HSE06's estimate is rough, since on its coarser k-mesh the same estimate of r²SCAN+rVV10's own stress is 22% off."]}, "run_times": ["r²SCAN+rVV10 relaxation of the crystal, in VASP (5 atoms): 4,817 s on 16 vCPUs (Intel Xeon).", "r²SCAN+rVV10 relaxations along the path, in VASP, 12 runs (5 atoms): 1,238 to 3,126 s each on 16 vCPUs (AMD EPYC, Intel Xeon).", "r²SCAN+rVV10 single point at the peak, and a trial of moments, in VASP (5 atoms): 2,336 s on 16 vCPUs (AMD EPYC).", "HSE06 single point at the peak, in VASP (5 atoms): 2,295 s on 32 vCPUs (Intel Xeon).", "r²SCAN+rVV10 single point at the peak, in VASP (5 atoms): 71 s on 16 vCPUs (AMD EPYC).", "r²SCAN+rVV10 phonons and stiffness of the unstrained crystal, in VASP (20 atoms): 12,957 s on 32 vCPUs (AMD EPYC).", "r²SCAN+rVV10 phonons and stiffness of the strained crystal, in VASP, 5 runs (20 atoms): 5,964 to 10,038 s each on 32 vCPUs (AMD EPYC, Intel Xeon).", "rev-vdW-DF2 relaxation of the crystal, in VASP (5 atoms): 3,486 s on 16 vCPUs (AMD EPYC).", "rev-vdW-DF2 relaxations along the path, in VASP, 13 runs (5 atoms): 1,209 to 4,108 s each on 16 vCPUs (AMD EPYC, Intel Xeon).", "optB88-vdW relaxation of the crystal, in VASP (5 atoms): 3,812 s on 16 vCPUs (AMD EPYC).", "optB88-vdW relaxations along the path, in VASP, 15 runs (5 atoms): 1,545 to 3,702 s each on 16 vCPUs (AMD EPYC, Intel Xeon)."]}